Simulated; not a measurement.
{"formula": "LuBiO4", "space_group": "P2_1/c", "property": "elastic stiffness", "method": {"name": "r²SCAN, from the stresses under strains of about 1% with the atoms relaxed, at 0 K", "program": "dft", "known_error": "In our tests of r²SCAN on semiconductors and insulators without moments, the bulk modulus was typically 6% from the measured one (167 crystals), and the shear modulus 4%, mostly too high (57)."}, "notes": ["The constants are the independent ones, in Voigt's notation, with x along a and y in the plane of a and b.", "The values leave out spin–orbit coupling.", "The remaining notes are on the crystal's structure and ground state.", "The gap in r²SCAN is typically 20 to 30% too narrow, by our tests."], "values": {"bulk_modulus_GPa": null, "shear_modulus_GPa": null, "young_modulus_GPa": null, "poisson_ratio": null, "elastically_stable": false, "elastic_constants_GPa": {"C11": 185, "C12": 61.1, "C13": 55.8, "C22": 254, "C23": 64.4, "C33": 227, "C44": 59.8, "C55": 60.8, "C66": -11.5, "C15": 38.2, "C25": 32.5, "C35": 20.2, "C46": 6.8}, "density_g_per_cm3": 9.48}, "structure": {"cell": {"a": 7.676, "b": 5.371, "c": 7.655, "beta": 96.28}, "sites": [["Lu", "4e", 0.1364, 0.2327, 0.3794], ["Bi", "4e", 0.338, 0.7309, 0.1768], ["O", "4e", 0.1036, 0.5154, 0.1702], ["O", "4e", 0.1672, 0.0179, 0.108], ["O", "4e", 0.3272, 0.5855, 0.9235], ["O", "4e", 0.4165, 0.0971, 0.8222]], "relaxed_in": "r²SCAN", "starting_structure": "a guess, made by putting other elements into another crystal's structure, and relaxing or resizing it with learned potentials"}, "ground_state": {"method": "r²SCAN", "program": "dft", "energy_above_hull_meV_per_atom": 0, "magnetic_order": "none"}, "notes_on_the_results": {"notes": ["The crystal is mechanically unstable, and has no moduli: a strain in the proportions ε₄ = −0.1, ε₆ = 1 lowers its energy."]}, "run_times": {"this_property": ["r²SCAN relaxation in a fixed cell for the elastic constants, 9 runs (24 atoms, 54 k-points): from 15 s (4 steps) to 30 s (5 steps) on 16 vCPUs (AMD EPYC), summing to 3.4 min."]}}